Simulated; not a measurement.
{"formula": "Gd2NpN4", "space_group": "Pbam", "property": "magnetic ordering temperature, exchange couplings and magnons", "method": {"name": "r²SCAN fit to collinear orders' energies, with a classical Monte Carlo", "program": "The DFT code and UppASD 6.0.2", "known_error": "Our tests had too few crystals with such spins to give its error."}, "notes": ["These values belong to the calculated collinear order, which may well not be the real one, and another order would have others.", "The couplings are from the energies of collinear orders, with the relaxed crystal held. 24 runs were made, in cells of up to 28 atoms. The k-meshes have 24 to 48 points.", "The Curie–Weiss temperature is much rougher than an ordering temperature, and can have the wrong sign where couplings compete.", "The model leaves out the spins' dipolar energy, which matters where they order at a few kelvin.", "The remaining notes are on the crystal's structure and ground state.", "A partly filled 5f shell has several states in r²SCAN, and a calculation can end in one that is up to 0.1 eV per atom above the lowest, with another gap and another ranking of the magnetic orders.", "The ground state's moments on neptunium are the spins alone, without the orbital moments that spin–orbit coupling brings. The real moments on neptunium, and their order, may be quite different, or they may vanish.", "r²SCAN puts the filled 5f levels of neptunium too high and the empty ones too low, so the real gap may be much wider than r²SCAN's.", "With spin–orbit coupling a gap in r²SCAN is usually too narrow, so it needn't be nearer the real one than the gap without.", "r²SCAN can choose the wrong magnetic order, or give one to a crystal that really has none."], "caution": "Some of these results are doubtful; see the notes after them.", "structure": {"cell": {"a": 5.86, "b": 9.719, "c": 3.54}, "sites": [["Gd", "4g", 0.0676, 0.3222, 0], ["Np", "2b", 0, 0, 0.5], ["N", "4g", 0.2285, 0.0467, 0], ["N", "4h", 0.1384, 0.809, 0.5]], "relaxed_in": "r²SCAN", "starting_structure": "a guess, made by putting other elements into another crystal's structure, and relaxing or resizing it with learned potentials"}, "values": {"neel_temperature_K": null}, "ground_state": {"method": "r²SCAN", "program": "dft", "energy_above_hull_meV_per_atom": 0, "magnetic_order": "antiferromagnetic"}, "notes_on_the_results": {"notes": ["Because of the f moments of Np, none of the figures below is given as a value.", "They are fitted to E = −Σ J e·e over pairs of unit vectors, so a positive J favours parallel spins. There are 16 couplings, out to 6.3 Å, which take in those of longer bonds. Of the couplings, 9 are too small to tell from none, and taken as none. The fit has no separate term for 2 bonds within that reach, the shortest at 6.13 Å, so their couplings are either missing or taken in by others. The model lacks a coupling between spins two steps apart along a row of neighbours, at 7.1 Å, which no order in a merely doubled cell can show. The fit misses the energies by 0.22 meV per spin, where those energies span 6.0 meV per spin. So large a misfit could hide weak couplings that matter, so the results are rough. The spins are Gd 7.0 and Np 1.0 μB, by the orders' net moments. Spin–orbit coupling is left out, and the functional describes the f moments of Np badly, so what follows may be far from the truth.", "The chief couplings in meV, each with the first atom's number of such neighbours and how their spins lie: Gd–Gd +1.35 (2 at 3.25 Å, parallel), −0.70 (2 at 5.31 Å, opposed); Np–Np −2.69 (2 at 3.54 Å, opposed), +0.79 (4 at 5.67 Å, parallel), −0.95 (2 at 5.86 Å, parallel); Gd–Np +1.27 (2 at 3.54 Å, half opposed), +0.39 (2 at 3.62 Å, half opposed).", "All of one atom's couplings add up to: Gd +4.10, Np +6.62 meV. In such a sum each counts as positive where it favours this order. In the model, parallel spins lie 0.52 meV per spin above this order, with the structure held.", "Cooled in UppASD, the model ends in a spiral or canted state, 0.22 meV per spin below this order. That gain is 8.1% of the cooled state's energy. In that state the Gd–Np pairs at 3.54 Å that are opposed in this order have a mean cosine of 0.00, and the Gd–Np pairs at 3.54 Å that are parallel in this order have a mean cosine of 0.00. The gain is under twice what the fit misses its own energies by, so it doesn't show which state is really lower.", "In a classical Monte Carlo (UppASD) the cooled state orders at 3.0 K, against 31 K in mean field. That state isn't the collinear order that was calculated. The Curie–Weiss temperature is +8.5 K for these classical spins.", "With the same couplings, quantum spins that all had one S would have mean-field and Curie–Weiss temperatures (S + 1)/S times as large as these classical ones. But the model's moments differ in size, and if the real spins do too, no such factor holds.", "The remaining notes are on the crystal's structure and ground state.", "The ground state's band edges weren't searched for again with spin–orbit coupling, so its gap with that may be too wide."]}, "run_times": {"this_property": ["r²SCAN single point, 6 runs (28 atoms, 24 k-points, spin-polarised): 36 s to 1.7 min each on 16 vCPUs (Intel Xeon), summing to 7.5 min.", "r²SCAN single point, 18 runs (spin-polarised): from 89 s (14 atoms, 48 k-points) to 6.0 min (28 atoms, 24 k-points) on 4 vCPUs (Intel Xeon), summing to 65 min.", "UppASD, classical Heisenberg Monte Carlo temperature scan with the model's ground state (12 spins and 64 couplings per cell, supercells of some thousands of spins): 68 s on 16 vCPUs (AMD EPYC).", "Together these used 6.6 vCPU-hours."]}}